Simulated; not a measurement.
{"material": "Pm-3m ErMg(110) on Ia-3 La₂O₃(110)", "family": "metals on semiconductors and insulators", "design": {"substrate": "La2O3 Ia-3", "film": "ErMg", "fit": 1}, "method": "One abrupt interface between two stoichiometric slabs in vacuum, at 0 K, with the film strained to the substrate. Indices are on the axes of each space group's standard setting. Each crystal was relaxed beforehand in r²SCAN+rVV10 in VASP. The learned potential PET-MAD ranked its faces and endings, and with D3 chose the arrangement, and but for magnetic metals and some other magnets set the film's thinning and inner displacements and each slab's far face, which DFT holds as they are. r²SCAN+rVV10 in our DFT code (PAW, 480 eV, dipole correction) relaxed up to 6 Å on each side of the interface, and the same atoms of each slab alone, for up to three pairs of endings. The values are those of the pair with the highest work of separation less the cost of its two cuts, which is the potential's less what the bare slabs gain in DFT. Band edges are those of the unstrained bulk crystals in HSE06, plus any spin–orbit shift from r²SCAN in VASP, lined up by the atoms' potentials in each slab's middle, and followed to the interface along any field there.", "check_against_measurements": {"summary": "The barriers were compared with published measurements on 249 pairs, whatever face was measured and with a pair's two barriers related by its measured gap, and were 0.45 eV off for electrons and 0.53 for holes (root mean square), with the largest misses on wide gaps. Their differences between two substrates under one metal beat predicting none, though for electrons only narrowly without the gaps of over 5 eV, but those between two metals on one substrate didn't: they were 0.44 eV off against 0.38, though 70% of those measured at 0.2 eV or more had the right sign. The works were compared with those of 62 pairs, mostly from liquid drops on ceramics or glass and then raised by 28% (the median by which the solid metals' calculated surface energies exceed their liquids' measured surface tensions), and were 0.76 J/m² too high on average, most of all on nitrides, SiC and diamond, and their differences were worse than predicting none (1.04 against 0.54 J/m²). The dipole is unchecked. Where two metals' barriers were calculated to differ by 0.65 eV or more, the measured difference was typically a third of that, so a ranking of metals is the calculation's, and may not hold in real contacts. The 25 electron barriers that were calculated at 0.6 eV or less, with 1.5 eV or more for holes, were 0.5 eV too low on average. About a fifth of the library was added after this comparison: most of its magnets, ordered alloys and semimetals, every crystal of over 24 atoms, and those with Pr, Nd or a noble gas. Eleven electron barriers with those metals, seven of them Cr's, were then 0.77 eV off, or 0.43 without Cr on BN, which was 2.2 eV too low. Three more were stopped unfinished.", "properties": {"electron barrier": {"bar": "missed, with an error in a change of substrate of 0.63 eV, against a bar of 0.40 and 1.31 for predicting no change", "least_change_taken_as_resolved": "0.65 eV"}, "hole barrier": {"bar": "missed, with an error in a change of substrate of 0.80 eV, against a bar of 0.40 and 1.71 for predicting no change", "least_change_taken_as_resolved": "0.8 eV"}}, "failed": {"a barrier's change between two metals on one substrate": "an error of 0.44 eV, against a bar of 0.40 and 0.38 for predicting no change", "work of separation": "an error in a change of 1.04 J/m², against a bar of 0.45 and 0.54 for predicting no change"}}, "known_limit": "Against measurements of liquid metals on crystals with a gap, this method's works of separation did worse than predicting no change. They are those of ideal, clean faces, and can be many times the measured ones, above all on diamond, SiC and nitrides. Where our DFT code holds a lanthanide's 4f shell in the core, it uses pslibrary's PAW files with an added f projector. That projector was set by agreement with VASP, so a repeat in VASP isn't wholly independent.", "warnings": ["The 4f electrons of Er are held in the core, as for a trivalent atom, by pslibrary's PAW files with an added f projector that was set by agreement with VASP.", "Only those faces of La₂O₃ that have small cells were tried, so it may have one of lower energy.", "Nothing tests how far the two crystals would react in time, or whether this interface could be grown. Other faces, endings or oxygen contents can give very different values."], "caution": "Some of these results are doubtful; see the notes after them.", "substrate": {"formula": "La2O3", "space_group": "Ia-3", "lattice_lengths_A": [11.335, 11.335, 11.335], "face": "(110)", "cells_in_the_ending": 1, "outer_planes_before_relaxing": "LaO₃, La₃O₃ at 0.4 Å, La₃O₄ at 2.2 Å, LaO₂ at 2.5 Å", "on_the_relaxed_bare_face": "each element's outermost atom lies at a depth of 0.0 Å for O and 0.1 Å for La", "hse06_gap_eV": 4.91, "r2scan_rvv10_gap_without_spin_orbit_coupling_eV": 3.78, "spin_orbit_coupling_included": true, "bare_ionisation_energy_eV": 5.17, "bare_electron_affinity_eV": 0.26}, "film": {"formula": "ErMg", "space_group": "Pm-3m", "lattice_lengths_A": [3.749, 3.749, 3.749], "face": "(110)", "cells_in_the_ending": 1, "outer_planes_before_relaxing": "ErMg, ErMg at 2.7 Å", "on_the_relaxed_bare_face": "each element's outermost atom lies at a depth of 0.0 Å for Mg and 0.3 Å for Er", "note": "The lattice lengths are the unstrained crystal's, and the bare levels the strained film's.", "bare_work_function_eV": 3.79}, "fit": "9 cells of ErMg(110) on 2 of La₂O₃(110), with [2-21] along [001], in 181.7 Å² and 290 atoms; the film is strained by +0.8% and +0.8% in the plane and −0.2% along its normal", "values": {"electron_barrier_eV": 0.82, "hole_barrier_eV": 4.09, "work_of_separation_J_per_m2": 1.23, "shortest_distance_across_A": 2.05, "interface_dipole_eV": 2.71}, "standard_errors": {"work_of_separation_J_per_m2": 0.01, "electron_barrier_eV": 0.09, "hole_barrier_eV": 0.09, "interface_dipole_eV": 0.15, "shortest_distance_across_A": 0.01}, "definitions": {"electron_barrier_eV": "The substrate's conduction edge less the Fermi level.", "hole_barrier_eV": "The Fermi level less the substrate's valence edge.", "work_of_separation_J_per_m2": "The energy to part the interface into two relaxed slabs, with the film still strained.", "shortest_distance_across_A": "The shortest distance between an atom of the substrate and one of the film.", "interface_dipole_eV": "How far joining raises the film's levels against the substrate's, from where a common vacuum level puts them.", "standard_errors": "Rough allowances for tied endings, a field in a slab, charge in r²SCAN's bands or a semimetal's gap on the k-mesh. They aren't statistical, and leave out the method's own error."}, "search": ["the learned potential PET-MAD, with D3's dispersion, relaxed 32 placings of 2 pairs of endings, and has a work of separation of 1.08 J/m² for this one", "La₂O₃ ends, before relaxing and in one cell of its face, in LaO₃, La₃O₃ at 0.4 Å, La₃O₄ at 2.2 Å, LaO₂ at 2.5 Å", "ErMg ends, before relaxing and in one cell of its face, in ErMg, ErMg at 2.7 Å", "the potential has no spin, and was given Y in place of Er"], "other_endings": ["in the same DFT with La₂O₃ ending in La₃O₄, LaO₂ at 0.4 Å, LaO₃ at 2.0 Å, La₃O₃ at 2.4 Å, which ranks 0.02 J/m² behind: electron barrier 0.64 eV, hole barrier 4.27 eV, dipole +3.02 eV and work of separation 1.20 J/m², with a bare ionisation energy of 5.04 eV for La₂O₃ and Mg–O nearest across (its joined cell's furthest atom, of Er, moved 1.15 Å)", "another pair of endings ties with the first, in this ranking or in the potential's alone, so its values could have come first"], "bonding": "shortest distance across 2.05 Å (Mg–O, the film's atom first); contacts within 1.17 times their covalent radii and 0.7 Å of both atoms' shortest: Mg–O 1.1 per nm² at 2.05–2.34 Å, Er–O 3.9 per nm² at 2.09–2.18 Å, Mg–La 4.4 per nm² at 3.21–3.99 Å, Er–La 1.7 per nm² at 3.41–3.74 Å", "structure": {"cell_A": [[6.544, 9.255, 0.0], [-13.088, 9.255, 0.0], [0.0, 0.0, 46.08]], "symbols": "La O O O La La O O O La O La O O La La O O La O La O O O La La O O O La O La O O La La O O La O La O O O La La O O O La O La O O La La O O La O La O O O La La O O O La O La O O La La O O La O La O O O La La O O O La O La O O La La O O La O La O O O La La O O O La O La O O La La O O La O La O O O La La O O O La O La O O La La O O La O La O O O La La O O O La O La O O La La O O La O La O O O La La O O O La O La O O La La O O La O La O O O La La O O O La O La O O La La O O La O Er Mg Er Mg Er Mg Er Mg Er Mg Er Mg Er Mg Er Mg Er Mg Er Mg Er Mg Er Mg Er Mg Er Mg Er Mg Er Mg Er Mg Er Mg Er Mg Er Mg Er Mg Er Mg Er Mg Er Mg Er Mg Er Mg Er Mg Er Mg Er Mg Er Mg Er Mg Er Mg Er Mg Er Mg Er Mg Er Mg Er Mg Er Mg Er Mg Er Mg Er Mg Er Mg Er Mg Er Mg Er Mg", "substrate_atoms": 200, "positions_from_the_learned_potential_A": [[1.87, 5.61, 7.13], [5.87, 8.56, 7.23], [-7.52, 10.19, 7.18], [-8.88, 14.8, 7.32], [-8.38, 12.46, 7.37], [-1.84, 7.83, 7.34], [-6.15, 12.77, 7.63], [2.18, 3.46, 7.54], [-0.43, 5.98, 7.42], [-5.23, 10.53, 7.54], [-0.83, 9.18, 8.85], [4.75, 7.07, 8.93], [2.24, 6.88, 9.01], [-0.58, 2.4, 9.16], [-1.57, 4.6, 9.15], [-8.21, 9.25, 9.2], [-5.93, 16.08, 9.25], [-8.82, 11.6, 9.49], [-11.32, 11.45, 9.47], [-5.81, 9.37, 9.5], [-1.45, 7.96, 11.04], [-5.98, 12.73, 11.08], [-8.75, 15.23, 11.07], [-0.54, 5.66, 11.19], [1.82, 6.04, 11.24], [-4.75, 10.68, 11.24], [2.22, 3.69, 11.32], [0.87, 8.36, 11.38], [-12.2, 10.14, 11.39], [-8.35, 12.87, 11.45], [4.17, 9.25, 12.92], [-5.09, 14.01, 13.0], [-2.49, 7.17, 13.01], [-9.03, 11.27, 13.13], [4.91, 6.94, 13.22], [1.64, 2.31, 13.22], [-0.78, 2.61, 13.31], [2.49, 6.72, 13.43], [1.82, 9.12, 13.45], [-7.44, 13.89, 13.52], [-4.72, 10.28, 15.0], [2.38, 3.73, 15.07], [-0.9, 5.52, 15.08], [-12.05, 10.21, 15.16], [-1.82, 7.83, 15.23], [-8.37, 12.46, 15.23], [0.55, 8.24, 15.3], [5.5, 7.94, 15.37], [-7.1, 10.42, 15.38], [1.45, 5.92, 15.46], [-7.33, 13.81, 16.93], [1.45, 2.45, 17.0], [-4.31, 11.53, 17.02], [2.72, 7.07, 17.14], [-8.18, 9.25, 17.23], [-1.64, 4.63, 17.23], [-9.26, 11.44, 17.32], [-2.23, 6.98, 17.44], [-7.99, 16.06, 17.46], [0.78, 4.7, 17.53], [-7.99, 12.59, 19.01], [0.55, 8.09, 19.08], [-12.05, 10.57, 19.09], [-7.1, 10.27, 19.17], [-4.72, 10.68, 19.23], [1.82, 6.05, 19.23], [5.5, 8.3, 19.3], [-5.65, 12.99, 19.38], [-8.92, 14.78, 19.39], [-1.82, 8.23, 19.46], [0.88, 4.64, 20.96], [-8.33, 9.38, 21.01], [-9.0, 11.81, 21.08], [-5.76, 15.91, 21.18], [-11.42, 11.6, 21.18], [-8.18, 16.17, 21.2], [2.52, 7.24, 21.3], [-4.11, 11.28, 21.51], [-1.45, 4.55, 21.37], [-10.7, 9.29, 21.59], [1.84, 5.73, 23.0], [5.61, 8.33, 23.15], [-7.45, 10.16, 23.18], [-8.74, 14.82, 23.17], [-8.35, 12.45, 23.28], [-1.77, 7.99, 23.18], [-6.02, 12.88, 23.38], [2.22, 3.34, 23.39], [-0.58, 5.94, 23.41], [-5.07, 10.52, 23.58], [-0.67, 9.4, 24.66], [4.69, 7.05, 24.99], [2.4, 7.22, 24.67], [-0.64, 2.48, 25.26], [-4.88, 13.87, 25.12], [-8.33, 9.08, 25.15], [-5.99, 16.12, 25.35], [-8.84, 11.51, 25.56], [-11.28, 11.57, 25.37], [-5.98, 9.13, 25.78], [-1.4, 14.86, 7.13], [-3.95, 8.56, 7.23], [2.3, 10.19, 7.18], [-5.61, 5.54, 7.32], [1.44, 12.46, 7.37], [-5.11, 17.09, 7.34], [-2.88, 3.51, 7.63], [-1.09, 12.71, 7.54], [-3.7, 15.23, 7.42], [4.59, 10.53, 7.54], [-10.64, 9.18, 8.85], [-5.07, 7.07, 8.93], [-7.58, 6.88, 9.01], [-3.85, 11.66, 9.16], [-4.84, 13.86, 9.15], [1.6, 9.25, 9.2], [-2.66, 6.83, 9.25], [1.0, 11.6, 9.49], [-1.5, 11.45, 9.47], [4.0, 9.37, 9.5], [-4.72, 17.21, 11.04], [-2.71, 3.47, 11.08], [-5.48, 5.98, 11.07], [-3.82, 14.91, 11.19], [-7.99, 6.04, 11.24], [-1.47, 1.43, 11.24], [-1.05, 12.94, 11.32], [-8.95, 8.36, 11.38], [-2.39, 10.14, 11.39], [-5.08, 3.62, 11.45], [-5.65, 9.25, 12.92], [-1.82, 4.76, 13.0], [-5.76, 16.42, 13.01], [0.78, 11.27, 13.13], [-4.91, 6.94, 13.22], [-1.64, 11.57, 13.22], [-4.06, 11.86, 13.31], [-7.33, 6.72, 13.43], [-7.99, 9.12, 13.45], [-4.17, 4.64, 13.52], [-1.45, 1.02, 15.0], [-0.9, 12.98, 15.07], [-4.17, 14.77, 15.08], [-2.23, 10.21, 15.16], [-5.09, 17.09, 15.23], [1.45, 12.46, 15.23], [-9.27, 8.24, 15.3], [-4.31, 7.94, 15.37], [2.72, 10.42, 15.38], [-8.37, 5.92, 15.46], [-4.06, 4.56, 16.93], [-1.82, 11.7, 17.0], [-1.04, 2.27, 17.02], [-7.1, 7.07, 17.14], [1.64, 9.25, 17.23], [-4.91, 13.88, 17.23], [0.55, 11.44, 17.32], [-5.5, 16.24, 17.44], [-4.72, 6.81, 17.46], [-2.49, 13.95, 17.53], [-4.72, 3.34, 19.01], [-9.27, 8.09, 19.08], [-2.23, 10.57, 19.09], [2.72, 10.27, 19.17], [-1.45, 1.42, 19.23], [-7.99, 6.05, 19.23], [-4.31, 8.3, 19.3], [-2.38, 3.73, 19.38], [-5.65, 5.53, 19.39], [-11.64, 8.23, 19.46], [-2.44, 13.83, 20.92], [1.49, 9.39, 21.0], [0.8, 11.76, 21.06], [-2.48, 6.7, 21.18], [-1.63, 11.56, 21.21], [-4.92, 6.95, 21.2], [-7.32, 7.23, 21.29], [-0.75, 2.09, 21.48], [-4.76, 13.72, 21.44], [-0.89, 9.26, 21.5], [-1.49, 14.86, 22.94], [-4.14, 8.3, 23.28], [2.5, 10.19, 23.15], [-5.51, 5.55, 23.06], [1.5, 12.5, 23.28], [-5.11, 17.11, 23.22], [-2.6, 3.63, 23.26], [-0.94, 12.53, 23.37], [-3.9, 15.05, 23.39], [-1.75, 1.3, 23.43], [-10.9, 9.25, 25.16], [-5.25, 6.97, 24.94], [-7.56, 7.06, 24.6], [-3.65, 11.91, 24.76], [-1.59, 4.7, 25.03], [1.65, 9.31, 25.18], [-3.43, 5.74, 25.86], [1.09, 11.66, 25.49], [-1.44, 11.47, 25.35], [4.2, 9.36, 25.99], [0.69, 8.65, 38.79], [1.78, 11.73, 38.95], [2.87, 10.19, 36.27], [-0.39, 10.19, 36.18], [0.7, 8.65, 33.54], [1.79, 11.73, 33.54], [2.76, 10.19, 30.56], [-0.45, 10.08, 31.06], [0.43, 8.44, 28.49], [1.51, 11.82, 27.48], [-1.49, 11.73, 38.79], [-6.94, 5.56, 38.95], [0.69, 13.27, 36.27], [-2.58, 13.28, 36.18], [-1.49, 11.73, 33.54], [-6.94, 5.56, 33.54], [0.77, 13.24, 30.79], [-2.58, 13.32, 31.09], [-1.5, 11.78, 28.76], [-6.77, 5.6, 28.16], [-3.67, 5.56, 38.79], [-2.58, 8.65, 38.95], [-1.49, 7.1, 36.27], [-4.76, 7.11, 36.18], [-3.67, 5.56, 33.54], [-2.58, 8.65, 33.54], [-1.53, 7.03, 30.83], [-4.78, 7.13, 30.73], [-3.55, 5.63, 28.0], [-2.71, 8.86, 28.24], [-3.67, 14.82, 38.79], [-9.12, 8.65, 38.95], [-8.03, 7.1, 36.27], [-4.76, 16.36, 36.18], [-3.67, 14.82, 33.54], [-9.12, 8.65, 33.54], [-8.0, 7.09, 30.91], [-4.84, 16.52, 30.64], [-3.38, 14.85, 28.44], [-9.09, 8.76, 28.5], [-5.85, 8.65, 38.79], [-4.76, 11.73, 38.95], [-3.67, 10.19, 36.27], [-6.94, 10.19, 36.18], [-5.85, 8.65, 33.54], [-4.76, 11.73, 33.54], [-3.74, 10.22, 30.9], [-7.03, 10.3, 30.69], [-5.92, 8.87, 27.92], [-4.7, 11.89, 28.2], [-5.85, 17.9, 38.79], [-11.31, 11.73, 38.95], [-10.21, 10.19, 36.27], [-0.39, 0.94, 36.18], [-5.85, 17.9, 33.54], [-11.3, 11.73, 33.54], [-10.22, 10.21, 31.01], [-0.43, 0.92, 30.51], [-5.31, 17.51, 26.87], [1.58, 2.28, 28.54], [-8.03, 11.73, 38.79], [-6.94, 14.82, 38.95], [-5.85, 13.27, 36.27], [-9.12, 13.28, 36.18], [-8.03, 11.73, 33.54], [-6.94, 14.82, 33.54], [-5.81, 13.34, 30.84], [-9.02, 13.18, 30.8], [-8.25, 11.86, 27.61], [-6.96, 14.82, 28.18], [-1.49, 2.48, 38.79], [-0.4, 5.56, 38.95], [0.69, 4.02, 36.27], [-2.58, 4.02, 36.18], [-1.49, 2.48, 33.54], [-0.4, 5.56, 33.54], [0.78, 4.02, 31.02], [-2.44, 3.9, 30.68], [-1.48, 1.75, 27.13], [-0.42, 5.03, 28.32], [2.87, 5.56, 38.79], [3.96, 8.65, 38.95], [-8.03, 16.36, 36.27], [1.79, 7.11, 36.18], [2.88, 5.56, 33.54], [3.97, 8.65, 33.54], [4.97, 7.11, 30.78], [1.75, 7.09, 30.97], [2.75, 5.4, 28.34], [3.79, 8.4, 27.97]], "relaxed_positions_A": [[1.87, 5.61, 7.13], [5.87, 8.56, 7.23], [-7.52, 10.19, 7.18], [-8.88, 14.8, 7.32], [-8.38, 12.46, 7.37], [-1.84, 7.83, 7.34], [-6.15, 12.77, 7.63], [2.18, 3.46, 7.54], [-0.43, 5.98, 7.42], [-5.23, 10.53, 7.54], [-0.83, 9.18, 8.85], [4.75, 7.07, 8.93], [2.24, 6.88, 9.01], [-0.58, 2.4, 9.16], [-1.57, 4.6, 9.15], [-8.21, 9.25, 9.2], [-5.93, 16.08, 9.25], [-8.82, 11.6, 9.49], [-11.32, 11.45, 9.47], [-5.81, 9.37, 9.5], [-1.45, 7.96, 11.04], [-5.98, 12.73, 11.08], [-8.75, 15.23, 11.07], [-0.54, 5.66, 11.19], [1.82, 6.04, 11.24], [-4.75, 10.68, 11.24], [2.22, 3.69, 11.32], [0.87, 8.36, 11.38], [-12.2, 10.14, 11.39], [-8.35, 12.87, 11.45], [4.17, 9.25, 12.92], [-5.09, 14.01, 13.0], [-2.49, 7.17, 13.01], [-9.03, 11.27, 13.13], [4.91, 6.94, 13.22], [1.64, 2.31, 13.22], [-0.78, 2.61, 13.31], [2.49, 6.72, 13.43], [1.82, 9.12, 13.45], [-7.44, 13.89, 13.52], [-4.72, 10.28, 15.0], [2.38, 3.73, 15.07], [-0.9, 5.52, 15.08], [-12.05, 10.21, 15.16], [-1.82, 7.83, 15.23], [-8.37, 12.46, 15.23], [0.55, 8.24, 15.3], [5.5, 7.94, 15.37], [-7.1, 10.42, 15.38], [1.45, 5.92, 15.46], [-7.33, 13.81, 16.93], [1.45, 2.45, 17.0], [-4.31, 11.53, 17.02], [2.72, 7.07, 17.14], [-8.18, 9.25, 17.23], [-1.64, 4.63, 17.23], [-9.26, 11.44, 17.32], [-2.23, 6.98, 17.44], [-7.99, 16.06, 17.46], [0.78, 4.7, 17.53], [-7.99, 12.59, 19.01], [0.55, 8.09, 19.08], [-12.05, 10.57, 19.09], [-7.1, 10.27, 19.17], [-4.72, 10.68, 19.23], [1.82, 6.05, 19.23], [5.5, 8.3, 19.3], [-5.65, 12.99, 19.38], [-8.92, 14.78, 19.39], [-1.82, 8.23, 19.46], [0.88, 4.62, 20.94], [-8.34, 9.39, 21.03], [-9.0, 11.81, 21.08], [-5.76, 15.9, 21.17], [-11.43, 11.58, 21.22], [-8.19, 16.18, 21.23], [2.5, 7.24, 21.26], [-4.13, 11.26, 21.5], [-1.45, 4.51, 21.44], [-10.7, 9.28, 21.59], [1.85, 5.71, 23.01], [5.61, 8.32, 23.15], [-7.47, 10.15, 23.18], [-8.75, 14.8, 23.14], [-8.35, 12.46, 23.34], [-1.76, 7.96, 23.2], [-6.01, 12.89, 23.43], [2.22, 3.3, 23.41], [-0.58, 5.89, 23.42], [-5.09, 10.52, 23.64], [-0.66, 9.49, 24.48], [4.66, 7.04, 25.01], [2.44, 7.31, 24.49], [-0.67, 2.47, 25.32], [-4.8, 13.88, 25.18], [-8.34, 9.05, 25.16], [-5.99, 16.13, 25.35], [-8.82, 11.48, 25.58], [-11.29, 11.53, 25.38], [-5.98, 9.17, 25.79], [-1.4, 14.86, 7.13], [-3.95, 8.56, 7.23], [2.3, 10.19, 7.18], [-5.61, 5.54, 7.32], [1.44, 12.46, 7.37], [-5.11, 17.09, 7.34], [-2.88, 3.51, 7.63], [-1.09, 12.71, 7.54], [-3.7, 15.23, 7.42], [4.59, 10.53, 7.54], [-10.64, 9.18, 8.85], [-5.07, 7.07, 8.93], [-7.58, 6.88, 9.01], [-3.85, 11.66, 9.16], [-4.84, 13.86, 9.15], [1.6, 9.25, 9.2], [-2.66, 6.83, 9.25], [1.0, 11.6, 9.49], [-1.5, 11.45, 9.47], [4.0, 9.37, 9.5], [-4.72, 17.21, 11.04], [-2.71, 3.47, 11.08], [-5.48, 5.98, 11.07], [-3.82, 14.91, 11.19], [-7.99, 6.04, 11.24], [-1.47, 1.43, 11.24], [-1.05, 12.94, 11.32], [-8.95, 8.36, 11.38], [-2.39, 10.14, 11.39], [-5.08, 3.62, 11.45], [-5.65, 9.25, 12.92], [-1.82, 4.76, 13.0], [-5.76, 16.42, 13.01], [0.78, 11.27, 13.13], [-4.91, 6.94, 13.22], [-1.64, 11.57, 13.22], [-4.06, 11.86, 13.31], [-7.33, 6.72, 13.43], [-7.99, 9.12, 13.45], [-4.17, 4.64, 13.52], [-1.45, 1.02, 15.0], [-0.9, 12.98, 15.07], [-4.17, 14.77, 15.08], [-2.23, 10.21, 15.16], [-5.09, 17.09, 15.23], [1.45, 12.46, 15.23], [-9.27, 8.24, 15.3], [-4.31, 7.94, 15.37], [2.72, 10.42, 15.38], [-8.37, 5.92, 15.46], [-4.06, 4.56, 16.93], [-1.82, 11.7, 17.0], [-1.04, 2.27, 17.02], [-7.1, 7.07, 17.14], [1.64, 9.25, 17.23], [-4.91, 13.88, 17.23], [0.55, 11.44, 17.32], [-5.5, 16.24, 17.44], [-4.72, 6.81, 17.46], [-2.49, 13.95, 17.53], [-4.72, 3.34, 19.01], [-9.27, 8.09, 19.08], [-2.23, 10.57, 19.09], [2.72, 10.27, 19.17], [-1.45, 1.42, 19.23], [-7.99, 6.05, 19.23], [-4.31, 8.3, 19.3], [-2.38, 3.73, 19.38], [-5.65, 5.53, 19.39], [-11.64, 8.23, 19.46], [-2.44, 13.81, 20.9], [1.47, 9.4, 21.03], [0.79, 11.76, 21.04], [-2.49, 6.67, 21.17], [-1.64, 11.54, 21.27], [-4.91, 6.96, 21.23], [-7.32, 7.24, 21.26], [-0.77, 2.07, 21.49], [-4.75, 13.69, 21.49], [-0.91, 9.23, 21.48], [-1.46, 14.85, 22.94], [-4.14, 8.3, 23.27], [2.48, 10.2, 23.14], [-5.49, 5.54, 23.05], [1.51, 12.48, 23.32], [-5.14, 17.09, 23.25], [-2.59, 3.62, 23.33], [-0.92, 12.56, 23.36], [-3.87, 15.06, 23.39], [-1.79, 1.27, 23.51], [-10.9, 9.21, 25.18], [-5.24, 6.97, 24.95], [-7.51, 7.06, 24.57], [-3.61, 11.92, 24.68], [-1.57, 4.7, 25.14], [1.6, 9.28, 25.25], [-3.49, 5.64, 25.92], [1.12, 11.66, 25.51], [-1.41, 11.47, 25.36], [4.18, 9.39, 25.92], [0.68, 8.67, 38.77], [1.77, 11.76, 38.92], [2.86, 10.21, 36.25], [-0.41, 10.22, 36.16], [0.68, 8.67, 33.52], [1.77, 11.76, 33.52], [2.74, 10.22, 30.52], [-0.45, 10.16, 31.07], [0.48, 8.5, 28.59], [1.55, 11.83, 27.51], [-1.5, 11.76, 38.77], [-6.96, 5.59, 38.92], [0.68, 13.3, 36.25], [-2.59, 13.3, 36.16], [-1.5, 11.76, 33.52], [-6.95, 5.59, 33.52], [0.7, 13.26, 30.78], [-2.61, 13.29, 31.11], [-1.52, 11.81, 28.75], [-6.88, 5.67, 28.15], [-3.68, 5.59, 38.77], [-2.59, 8.67, 38.92], [-1.5, 7.13, 36.25], [-4.77, 7.13, 36.16], [-3.68, 5.59, 33.52], [-2.59, 8.67, 33.52], [-1.55, 7.11, 30.88], [-4.84, 7.17, 30.76], [-3.65, 5.7, 28.0], [-2.62, 8.86, 28.12], [-3.68, 14.84, 38.77], [-9.14, 8.67, 38.92], [-8.05, 7.13, 36.25], [-4.77, 16.39, 36.16], [-3.68, 14.84, 33.52], [-9.13, 8.67, 33.52], [-8.08, 7.06, 30.99], [-4.88, 16.55, 30.71], [-3.45, 14.85, 28.53], [-9.07, 8.7, 28.52], [-5.87, 8.67, 38.77], [-4.77, 11.76, 38.92], [-3.68, 10.21, 36.25], [-6.95, 10.22, 36.16], [-5.86, 8.67, 33.52], [-4.77, 11.76, 33.52], [-3.7, 10.24, 30.86], [-7.01, 10.3, 30.7], [-5.84, 8.95, 27.87], [-4.7, 11.92, 28.24], [-5.87, 17.93, 38.77], [-11.32, 11.76, 38.92], [-10.23, 10.21, 36.25], [-0.41, 0.96, 36.16], [-5.86, 17.93, 33.52], [-11.32, 11.76, 33.52], [-10.21, 10.24, 31.06], [-0.43, 0.93, 30.6], [-5.32, 17.47, 26.86], [1.56, 2.32, 28.59], [-8.05, 11.76, 38.77], [-6.96, 14.84, 38.92], [-5.86, 13.3, 36.25], [-9.13, 13.3, 36.16], [-8.04, 11.76, 33.52], [-6.95, 14.84, 33.52], [-5.81, 13.36, 30.86], [-9.03, 13.22, 30.79], [-8.27, 11.88, 27.56], [-6.99, 14.79, 28.2], [-1.5, 2.5, 38.77], [-0.41, 5.59, 38.92], [0.68, 4.04, 36.25], [-2.59, 4.05, 36.16], [-1.5, 2.5, 33.52], [-0.41, 5.59, 33.52], [0.79, 4.08, 31.08], [-2.48, 3.96, 30.67], [-1.45, 1.65, 27.14], [-0.46, 5.2, 28.4], [2.86, 5.59, 38.77], [3.95, 8.67, 38.92], [-8.05, 16.38, 36.25], [1.77, 7.13, 36.16], [2.86, 5.59, 33.52], [3.95, 8.67, 33.52], [4.93, 7.12, 30.75], [1.75, 7.1, 30.98], [2.7, 5.41, 28.34], [3.7, 8.4, 27.98]], "largest_force_eV_per_A": 0.062}, "notes_on_the_results": {"warnings": ["The joined cell has rearranged, moving an atom of O in La₂O₃ by 1.5 Å and an atom of Er in ErMg by 1.5 Å, and another search could end elsewhere."]}, "run_times": ["structure search with the learned potential PET-MAD and D3 (290 atoms): 550 s on 16 vCPUs (AMD EPYC).", "r²SCAN+rVV10 potentials and edges of a bulk crystal in our DFT code (40 atoms): 14 s on 16 vCPUs (AMD EPYC).", "HSE06 band edges of a bulk crystal in our DFT code (40 atoms): 18 s on 60 vCPUs (AMD EPYC).", "r²SCAN+rVV10 relaxation of a slab in our DFT code, 2 runs (290 atoms): 4,099 to 5,162 s each on 60 vCPUs (Intel Xeon).", "r²SCAN+rVV10 relaxation of a slab in our DFT code, 2 runs (290 atoms): 975 to 1,705 s each on 60 vCPUs (Intel Xeon).", "r²SCAN+rVV10 single point of a slab in our DFT code, 2 runs (290 atoms): 776 to 1,078 s each on 60 vCPUs (Intel Xeon).", "r²SCAN+rVV10 relaxation of a slab in our DFT code, 3 runs (90 to 200 atoms): 101 to 640 s each on 16 vCPUs (Intel Xeon).", "r²SCAN+rVV10 single point of a slab in our DFT code, 3 runs (90 to 200 atoms): 55 to 667 s each on 16 vCPUs (AMD EPYC, Intel Xeon).", "r²SCAN+rVV10 relaxation of a slab in our DFT code, with no result as it stopped with an error, 8 runs: 424 to 1,389 s each on 16 vCPUs (AMD EPYC, Intel Xeon)."]}